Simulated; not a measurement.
{"material": "R-3c Al₂O₃(01-12) on R-3m MgCN₂(01-12)", "family": "junctions of semiconductors and insulators", "design": {"substrate": "MgCN2", "film": "Al2O3", "fit": 1}, "method": "One abrupt interface between two stoichiometric slabs in vacuum, at 0 K, with the film strained to the substrate. Indices are on the axes of each space group's standard setting. Each crystal was relaxed beforehand in r²SCAN+rVV10 in VASP. The learned potential PET-MAD ranked its faces and endings, and with D3 chose the arrangement, and but for magnetic metals and some other magnets set the film's thinning and inner displacements and each slab's far face, which DFT holds as they are. r²SCAN+rVV10 in our DFT code (PAW, 480 eV, dipole correction) relaxed up to 6 Å on each side of the interface, and the same atoms of each slab alone, for up to three pairs of endings. The values are those of the pair with the highest work of separation less the cost of its two cuts, which is the potential's less what the bare slabs gain in DFT. Band edges are those of the unstrained bulk crystals in HSE06, plus any spin–orbit shift from r²SCAN in VASP, lined up by the atoms' potentials in each slab's middle, and followed to the interface along any field there.", "check_against_measurements": {"summary": "The valence offsets were compared with published measurements on 103 pairs, whatever face was measured, and the conduction offsets on 40, many of them derived from measured gaps. They were 0.91 and 0.93 eV off (root mean square). Half of the valence offsets were within 0.38 eV, but 19 missed by over 1 eV, and the worst by 3.9 eV. Sorted afterwards, those with a face that is said to be made neutral by a partly filled plane, or with a warning of a field, did no better than predicting no change, and those with a gap of over 6 eV were about 1.2 eV off. The work and the dipole are unchecked. About a fifth of the library was added after this comparison: most of its magnets, ordered alloys and semimetals, every crystal of over 24 atoms, and those with Pr, Nd or a noble gas.", "properties": {"valence offset": {"bar": "missed, with a mean error in a change of 0.92 eV, against a bar of 0.35 and 1.76 for predicting no change", "least_change_taken_as_resolved": "0.95 eV"}, "conduction offset": {"bar": "missed, with a mean error in a change of 0.70 eV, against a bar of 0.35 and 1.42 for predicting no change", "least_change_taken_as_resolved": "0.95 eV"}}}, "known_limit": "Our DFT code often warns that a k-mesh, which is shifted off Γ, lacks the crystal's symmetry. For 107 bulk crystals with that warning, the HSE06 gaps were within 0.1 eV of VASP's. Its effect on the slabs is untested.", "warnings": ["Nothing tests how far the two crystals would react in time, or whether this interface could be grown. Other faces, endings or oxygen contents can give very different values."], "substrate": {"formula": "MgCN2", "space_group": "R-3m", "lattice_lengths_A": [3.243, 3.243, 14.116], "face": "(01-12)", "cells_in_the_ending": 1, "outer_planes_before_relaxing": "N, MgC at 0.5 Å, N at 0.9 Å, N at 2.6 Å", "on_the_relaxed_bare_face": "each element's outermost atom lies at a depth of 0.0 Å for N, 0.3 Å for C and 0.5 Å for Mg", "hse06_gap_eV": 5.03, "r2scan_rvv10_gap_without_spin_orbit_coupling_eV": 4.21, "spin_orbit_coupling_included": false, "bare_ionisation_energy_eV": 6.16, "bare_electron_affinity_eV": 1.13}, "film": {"formula": "Al2O3", "space_group": "R-3c", "lattice_lengths_A": [4.749, 4.749, 12.952], "face": "(01-12)", "cells_in_the_ending": 1, "outer_planes_before_relaxing": "O₂, Al₂ at 0.4 Å, O₂ at 1.1 Å, Al₂ at 1.8 Å", "on_the_relaxed_bare_face": "each element's outermost atom lies at a depth of 0.0 Å for O and 0.4 Å for Al", "note": "The lattice lengths are the unstrained crystal's, and the bare levels the strained film's.", "hse06_gap_eV": 8.2, "r2scan_rvv10_gap_without_spin_orbit_coupling_eV": 7.18, "spin_orbit_coupling_included": false, "bare_ionisation_energy_eV": 8.29, "bare_electron_affinity_eV": 0.09}, "fit": "2 cells of Al₂O₃(01-12) on 3 of MgCN₂(01-12), with [01-1-1] along [01-1-1], in 49.3 Å² and 184 atoms; the film is strained by +2.4% and −1.0% in the plane and −0.3% along its normal", "values": {"valence_offset_eV": -1.09, "conduction_offset_eV": 2.08, "work_of_separation_J_per_m2": 0.94, "shortest_distance_across_A": 2.04, "interface_dipole_eV": 1.04, "alignment": "straddling (type I), with the lower conduction edge in MgCN₂ and the higher valence edge in MgCN₂"}, "standard_errors": {}, "definitions": {"valence_offset_eV": "The film's valence edge less the substrate's.", "conduction_offset_eV": "The film's conduction edge less the substrate's.", "work_of_separation_J_per_m2": "The energy to part the interface into two relaxed slabs, with the film still strained.", "shortest_distance_across_A": "The shortest distance between an atom of the substrate and one of the film.", "interface_dipole_eV": "How far joining raises the film's levels against the substrate's, from where a common vacuum level puts them."}, "search": ["the learned potential PET-MAD, with D3's dispersion, relaxed 32 placings, and has a work of separation of 0.99 J/m² for this one", "MgCN₂ ends, before relaxing and in one cell of its face, in N, MgC at 0.5 Å, N at 0.9 Å, N at 2.6 Å", "Al₂O₃ ends, before relaxing and in one cell of its face, in O₂, Al₂ at 0.4 Å, O₂ at 1.1 Å, Al₂ at 1.8 Å"], "other_endings": [], "bonding": "shortest distance across 2.04 Å (Al–N, the film's atom first); contacts within 1.17 times their covalent radii and 0.7 Å of both atoms' shortest: Al–N 4.1 per nm² at 2.04–2.06 Å, O–Mg 4.1 per nm² at 2.05–2.09 Å", "structure": {"cell_A": [[0.0, 5.064, 0.0], [-9.729, 0.0, 0.0], [0.0, 0.0, 48.0]], "symbols": "N Mg C N N Mg C N N Mg C N N Mg C N N Mg C N N Mg C N N Mg C N N Mg C N N Mg C N N Mg C N N Mg C N N Mg C N N Mg C N N Mg C N N Mg C N N Mg C N N Mg C N N Mg C N N Mg C N N Mg C N N Mg C N O O Al Al O O Al Al O O O O Al Al O O Al Al O O O O Al Al O O Al Al O O O O Al Al O O Al Al O O O O Al Al O O Al Al O O O O Al Al O O Al Al O O O O Al Al O O Al Al O O O O Al Al O O Al Al O O O O Al Al O O Al Al O O O O Al Al O O Al Al O O", "substrate_atoms": 84, "positions_from_the_learned_potential_A": [[-4.87, 2.48, 6.89], [-3.24, 3.78, 7.33], [-4.86, 1.31, 7.22], [-4.86, 0.13, 7.58], [-3.24, 3.56, 9.46], [-4.87, 4.95, 9.82], [-6.49, 2.41, 9.88], [-6.49, 1.26, 10.29], [-4.86, 4.58, 12.01], [-6.49, 0.91, 12.46], [-4.86, 3.44, 12.46], [-4.86, 2.3, 12.91], [-3.24, 0.56, 14.62], [-4.86, 1.95, 15.07], [-3.24, 4.48, 15.07], [-6.49, 3.34, 15.52], [-4.86, 1.59, 17.23], [-6.49, 2.99, 17.68], [-4.86, 0.46, 17.68], [-4.86, 4.38, 18.13], [-3.24, 2.68, 19.82], [-4.89, 4.04, 20.26], [-6.53, 1.52, 20.46], [-6.53, 0.4, 20.96], [-4.8, 3.75, 22.46], [-6.25, 0.08, 23.18], [-4.71, 2.65, 22.95], [-4.63, 1.53, 23.45], [-1.62, 2.48, 6.89], [-0.0, 3.78, 7.33], [-1.62, 1.31, 7.22], [-1.62, 0.13, 7.58], [-0.0, 3.56, 9.46], [-1.62, 4.95, 9.82], [-3.24, 2.41, 9.88], [-3.24, 1.26, 10.29], [-1.62, 4.58, 12.01], [-3.24, 0.91, 12.46], [-1.62, 3.44, 12.46], [-1.62, 2.3, 12.91], [-0.0, 0.56, 14.62], [-1.62, 1.95, 15.07], [-0.0, 4.48, 15.07], [-3.24, 3.34, 15.52], [-1.62, 1.59, 17.23], [-3.24, 2.99, 17.68], [-1.62, 0.46, 17.68], [-1.62, 4.38, 18.13], [-9.69, 2.64, 19.94], [-1.59, 4.07, 20.28], [-3.28, 1.52, 20.18], [-3.33, 0.36, 20.53], [-1.7, 3.83, 22.45], [-3.24, 0.14, 22.6], [-1.73, 2.61, 22.62], [-1.74, 1.43, 22.73], [-8.11, 2.48, 6.89], [-6.49, 3.78, 7.33], [-8.11, 1.31, 7.22], [-8.11, 0.13, 7.58], [-6.49, 3.56, 9.46], [-8.11, 4.95, 9.82], [-0.0, 2.41, 9.88], [-0.0, 1.26, 10.29], [-8.11, 4.58, 12.01], [0.0, 0.91, 12.46], [-8.11, 3.44, 12.46], [-8.11, 2.3, 12.91], [-6.49, 0.56, 14.62], [-8.11, 1.95, 15.07], [-6.49, 4.48, 15.07], [-9.73, 3.34, 15.52], [-8.11, 1.59, 17.23], [0.0, 2.99, 17.68], [-8.11, 0.46, 17.68], [-8.11, 4.38, 18.13], [-6.51, 2.64, 19.96], [-8.1, 4.08, 20.23], [-9.65, 1.48, 20.36], [-9.62, 0.34, 20.77], [-7.99, 4.01, 23.46], [-0.21, 0.07, 23.12], [-8.4, 2.84, 23.54], [-8.86, 1.74, 23.72], [-0.72, 4.64, 41.11], [-1.58, 2.11, 41.11], [-2.22, 0.45, 40.7], [-0.08, 2.98, 40.7], [-8.71, 1.55, 40.22], [-8.19, 4.08, 40.22], [-9.65, 0.13, 39.44], [-7.24, 2.67, 39.44], [-1.62, 0.85, 38.99], [-0.68, 3.38, 38.99], [-7.98, 2.58, 37.72], [-8.92, 0.05, 37.72], [-9.66, 3.33, 37.33], [-2.37, 0.79, 37.33], [-1.42, 4.44, 36.63], [-0.88, 1.91, 36.63], [-7.23, 3.02, 35.93], [-9.66, 0.49, 35.93], [-8.92, 3.77, 35.57], [-7.97, 1.23, 35.57], [-0.68, 0.4, 34.23], [-1.63, 2.93, 34.23], [-2.36, 1.14, 33.87], [-9.67, 3.68, 33.87], [-8.72, 2.26, 33.17], [-8.18, 4.79, 33.17], [-9.67, 0.84, 32.47], [-7.23, 3.37, 32.47], [-1.63, 1.58, 32.11], [-0.68, 4.12, 32.11], [-7.97, 3.28, 30.77], [-8.92, 0.75, 30.77], [-9.66, 4.03, 30.41], [-2.37, 1.49, 30.41], [-1.42, 0.08, 29.75], [-0.89, 2.61, 29.73], [-7.24, 3.73, 29.01], [-9.66, 1.2, 29.01], [-8.92, 4.47, 28.67], [-7.97, 1.93, 28.65], [-0.69, 1.12, 27.35], [-1.62, 3.72, 27.38], [-2.38, 1.82, 26.89], [-9.65, 4.43, 26.95], [-8.73, 2.99, 26.26], [-8.22, 0.43, 26.22], [-9.73, 1.58, 25.55], [-7.24, 4.02, 25.62], [-1.59, 2.4, 25.32], [-0.73, 4.93, 25.16], [-5.58, 4.64, 41.11], [-6.45, 2.11, 41.11], [-7.08, 0.45, 40.7], [-4.94, 2.98, 40.7], [-3.84, 1.55, 40.22], [-3.32, 4.08, 40.22], [-4.78, 0.13, 39.44], [-2.38, 2.67, 39.44], [-6.49, 0.85, 38.99], [-5.54, 3.38, 38.99], [-3.11, 2.58, 37.72], [-4.05, 0.05, 37.72], [-4.8, 3.33, 37.33], [-7.24, 0.79, 37.33], [-6.29, 4.44, 36.63], [-5.74, 1.91, 36.63], [-2.37, 3.02, 35.93], [-4.8, 0.49, 35.93], [-4.06, 3.77, 35.57], [-3.11, 1.23, 35.57], [-5.54, 0.4, 34.23], [-6.49, 2.93, 34.23], [-7.23, 1.14, 33.87], [-4.8, 3.68, 33.87], [-3.85, 2.26, 33.17], [-3.31, 4.79, 33.17], [-4.8, 0.84, 32.47], [-2.36, 3.37, 32.47], [-6.49, 1.58, 32.11], [-5.54, 4.12, 32.11], [-3.11, 3.28, 30.77], [-4.06, 0.75, 30.77], [-4.8, 4.03, 30.41], [-7.24, 1.49, 30.41], [-6.28, 0.07, 29.73], [-5.74, 2.6, 29.73], [-2.38, 3.73, 29.02], [-4.79, 1.18, 28.99], [-4.06, 4.46, 28.62], [-3.11, 1.93, 28.62], [-5.52, 1.1, 27.32], [-6.49, 3.67, 27.37], [-7.22, 1.83, 26.94], [-4.84, 4.38, 26.88], [-3.87, 2.98, 26.14], [-3.36, 0.42, 26.07], [-4.92, 1.54, 25.49], [-2.23, 4.04, 25.69], [-6.5, 2.36, 25.31], [-5.71, 4.89, 25.15]], "relaxed_positions_A": [[-4.87, 2.48, 6.89], [-3.24, 3.78, 7.33], [-4.86, 1.31, 7.22], [-4.86, 0.13, 7.58], [-3.24, 3.56, 9.46], [-4.87, 4.95, 9.82], [-6.49, 2.41, 9.88], [-6.49, 1.26, 10.29], [-4.86, 4.58, 12.01], [-6.49, 0.91, 12.46], [-4.86, 3.44, 12.46], [-4.86, 2.3, 12.91], [-3.24, 0.56, 14.62], [-4.86, 1.95, 15.07], [-3.24, 4.48, 15.07], [-6.49, 3.34, 15.52], [-4.86, 1.59, 17.23], [-6.49, 2.99, 17.68], [-4.86, 0.46, 17.68], [-4.86, 4.38, 18.13], [-3.24, 2.69, 19.82], [-4.9, 4.04, 20.27], [-6.52, 1.53, 20.43], [-6.52, 0.41, 20.93], [-4.8, 3.77, 22.45], [-6.29, 0.09, 23.18], [-4.72, 2.66, 22.93], [-4.65, 1.54, 23.42], [-1.62, 2.48, 6.89], [-0.0, 3.78, 7.33], [-1.62, 1.31, 7.22], [-1.62, 0.13, 7.58], [-0.0, 3.56, 9.46], [-1.62, 4.95, 9.82], [-3.24, 2.41, 9.88], [-3.24, 1.26, 10.29], [-1.62, 4.58, 12.01], [-3.24, 0.91, 12.46], [-1.62, 3.44, 12.46], [-1.62, 2.3, 12.91], [0.0, 0.56, 14.62], [-1.62, 1.95, 15.07], [0.0, 4.48, 15.07], [-3.24, 3.34, 15.52], [-1.62, 1.59, 17.23], [-3.24, 2.99, 17.68], [-1.62, 0.46, 17.68], [-1.62, 4.38, 18.13], [-9.7, 2.65, 19.92], [-1.59, 4.07, 20.29], [-3.29, 1.52, 20.17], [-3.34, 0.36, 20.52], [-1.72, 3.84, 22.46], [-3.25, 0.15, 22.61], [-1.73, 2.61, 22.61], [-1.72, 1.42, 22.69], [-8.11, 2.48, 6.89], [-6.49, 3.78, 7.33], [-8.11, 1.31, 7.22], [-8.11, 0.13, 7.58], [-6.49, 3.56, 9.46], [-8.11, 4.95, 9.82], [-0.0, 2.41, 9.88], [-0.0, 1.26, 10.29], [-8.11, 4.58, 12.01], [0.0, 0.91, 12.46], [-8.11, 3.44, 12.46], [-8.11, 2.3, 12.91], [-6.49, 0.56, 14.62], [-8.11, 1.95, 15.07], [-6.49, 4.48, 15.07], [-9.73, 3.34, 15.52], [-8.11, 1.59, 17.23], [0.0, 2.99, 17.68], [-8.11, 0.46, 17.68], [-8.11, 4.38, 18.13], [-6.51, 2.65, 19.93], [-8.11, 4.07, 20.3], [-9.67, 1.49, 20.33], [-9.64, 0.34, 20.72], [-8.02, 3.96, 23.2], [-0.2, 0.05, 23.12], [-8.4, 2.81, 23.41], [-8.81, 1.71, 23.7], [-0.7, 4.64, 41.09], [-1.56, 2.1, 41.09], [-2.2, 0.44, 40.69], [-0.06, 2.97, 40.69], [-8.69, 1.54, 40.2], [-8.16, 4.07, 40.2], [-9.63, 0.13, 39.42], [-7.22, 2.66, 39.43], [-1.6, 0.84, 38.97], [-0.66, 3.37, 38.97], [-7.96, 2.57, 37.7], [-8.9, 0.04, 37.7], [-9.64, 3.32, 37.31], [-2.35, 0.79, 37.31], [-1.4, 4.43, 36.61], [-0.86, 1.9, 36.61], [-7.21, 3.01, 35.91], [-9.64, 0.48, 35.91], [-8.9, 3.76, 35.55], [-7.95, 1.23, 35.55], [-0.65, 0.39, 34.21], [-1.61, 2.92, 34.21], [-2.34, 1.14, 33.85], [-9.65, 3.67, 33.86], [-8.7, 2.25, 33.15], [-8.16, 4.78, 33.15], [-9.65, 0.83, 32.45], [-7.21, 3.36, 32.45], [-1.61, 1.58, 32.09], [-0.65, 4.11, 32.09], [-7.95, 3.27, 30.75], [-8.9, 0.74, 30.75], [-9.64, 4.02, 30.39], [-2.35, 1.49, 30.39], [-1.4, 0.07, 29.71], [-0.87, 2.6, 29.7], [-7.22, 3.72, 29.01], [-9.64, 1.19, 29.0], [-8.9, 4.47, 28.64], [-7.95, 1.92, 28.63], [-0.66, 1.12, 27.32], [-1.61, 3.71, 27.35], [-2.35, 1.82, 26.87], [-9.64, 4.42, 26.94], [-8.71, 3.0, 26.23], [-8.19, 0.42, 26.2], [-9.7, 1.58, 25.53], [-7.2, 4.0, 25.67], [-1.56, 2.4, 25.29], [-0.71, 4.92, 25.13], [-5.56, 4.64, 41.09], [-6.43, 2.1, 41.09], [-7.06, 0.44, 40.69], [-4.92, 2.97, 40.69], [-3.82, 1.54, 40.2], [-3.3, 4.07, 40.2], [-4.76, 0.13, 39.42], [-2.36, 2.66, 39.43], [-6.46, 0.84, 38.97], [-5.52, 3.37, 38.97], [-3.09, 2.57, 37.7], [-4.03, 0.04, 37.7], [-4.77, 3.32, 37.31], [-7.21, 0.79, 37.31], [-6.26, 4.43, 36.61], [-5.72, 1.9, 36.61], [-2.35, 3.01, 35.91], [-4.78, 0.48, 35.91], [-4.04, 3.76, 35.55], [-3.09, 1.23, 35.55], [-5.52, 0.39, 34.21], [-6.47, 2.92, 34.21], [-7.21, 1.14, 33.85], [-4.78, 3.67, 33.86], [-3.83, 2.25, 33.15], [-3.29, 4.78, 33.15], [-4.78, 0.83, 32.45], [-2.34, 3.36, 32.45], [-6.47, 1.58, 32.09], [-5.52, 4.11, 32.09], [-3.09, 3.27, 30.75], [-4.04, 0.74, 30.75], [-4.77, 4.02, 30.39], [-7.21, 1.49, 30.39], [-6.26, 0.07, 29.7], [-5.72, 2.6, 29.7], [-2.36, 3.72, 29.0], [-4.77, 1.18, 28.98], [-4.03, 4.46, 28.6], [-3.09, 1.92, 28.59], [-5.49, 1.09, 27.29], [-6.46, 3.66, 27.36], [-7.2, 1.81, 26.93], [-4.8, 4.38, 26.88], [-3.85, 2.98, 26.1], [-3.34, 0.42, 26.03], [-4.91, 1.54, 25.47], [-2.22, 4.04, 25.66], [-6.49, 2.36, 25.29], [-5.72, 4.89, 25.13]], "largest_force_eV_per_A": 0.176}, "run_times": ["structure search with the learned potential PET-MAD and D3 (184 atoms): 504 s on 16 vCPUs (Intel Xeon).", "r²SCAN+rVV10 potentials and edges of a bulk crystal in our DFT code, 2 runs (4 to 10 atoms): 4 to 8 s each on 16 vCPUs (AMD EPYC).", "HSE06 band edges of a bulk crystal in our DFT code, 2 runs (4 to 10 atoms): 6 to 20 s each on 16 vCPUs (AMD EPYC, Intel Xeon).", "r²SCAN+rVV10 relaxation of a slab in our DFT code, 3 runs (84 to 184 atoms): 89 to 981 s each on 16 vCPUs (Intel Xeon).", "r²SCAN+rVV10 single point of a slab in our DFT code, 3 runs (84 to 184 atoms): 22 to 167 s each on 16 vCPUs (Intel Xeon)."]}